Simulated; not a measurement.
{"series": "Wet etching by H₂O₂ with F⁻, as an oxidant, with 3 further water molecules: Ge(GeH₃)–GeH₃, with H or OH on the centre", "what_changes": "the number of OH groups on the centre", "about": "These values are gathered from the members' own records, and the series may have further members that aren't given here. A pair of members is compared in the methods that have both. The methods disagree on it if two put it in opposite orders, each by more than any stated margin, and it's otherwise too close to tell if one is within that margin. Signs are counted likewise. A percentage is null where the mean size is within the margin. Agreement between methods doesn't show that they're right.", "quantities": [{"quantity": "the free-energy barrier at 25 °C, in kJ/mol, as the largest rise from the separate reactants, their complex or an intermediate", "methods_and_checks": ["Each cluster is a free molecule, whose name gives the bond that breaks after a dash, or as atoms 1 and 2 of its SMILES, and one step's rate isn't a film's etch rate. The functionals' values are def2-TZVPD single points by PySCF 2.15.1, in SMD water unless another continuum is named, on B3LYP-D4's structures, which a learned potential proposed, and with B3LYP-D4's vibrations. Any CCSD(T) is Psi4 1.11's DLPNO, with MP2's correction to the basis limit and ωB97M-V's solvation. The separate reactants are the cluster alone, and the etchant with its waters, each at 1 mol/L but for water, which is pure. Every method's barrier is along the path whose top is the lowest found by ωB97M-V, though it may start from a minimum beside that path, and every method's highest free energy is on that same path, which needn't be the lowest by the other methods. These calculations missed their check against measurements. ωB97M-V's barriers are 13 kJ/mol (17%) off on average for molecules in water, and order 49 of 53 clearly different pairs rightly, but its differences are about as far off as the measured ones are large. Against films' etch rates it's 27 kJ/mol (30%) off for Si, Ge and their compounds, and 44 (54%) too low for metals' oxides. It orders only 24 of 35 clear pairs of films rightly, and wrongly makes nitride faster than silica in dilute HF, and Ge slower than Si in H₂O₂.", "In our oxidations by peroxides, ωB97M-V is on average 14 kJ/mol (about 12% of the barrier) above CCSD(T) at 100 highest saddles whose O–O is over 1.7 Å, by up to 49, but on average level with it at 292 shorter ones. So a barrier with a long O–O is probably too high, and its choice between two mechanisms with unlike O–O lengths is unreliable.", "The products' complex is the lowest oxidised form that was found, which may lie further steps beyond the last saddle.", "The etchant's parts start together, and the cost of bringing them together from a dilute bath is left out."], "members": [{"member": "GeH₂(GeH₃)–GeH₃", "note": "Oxidation in one step. Its zero leaves out the coming together of F⁻ and H₂O₂ from a dilute bath, whose free energy is −6 kJ/mol by ωB97M-V at 1 mol/L, from three waters round each. Its record lists a doubt.", "ωB97M-V": 184.3, "PBE0-D3(BJ)": 170.2, "LC-ωPBE-D3(BJ)": 211.4, "ωB97M-V in C-PCM": 171.6}, {"member": "GeH(GeH₃)(OH)–GeH₃", "note": "Oxidation in one step. Its zero leaves out the coming together of F⁻ and H₂O₂ from a dilute bath, whose free energy is −6 kJ/mol by ωB97M-V at 1 mol/L, from three waters round each.", "ωB97M-V": 165.7, "PBE0-D3(BJ)": 146.1, "r²SCAN-D4": 106.1, "LC-ωPBE-D3(BJ)": 195.4, "ωB97M-V in C-PCM": 151.4}]}, {"quantity": "the path's highest free energy above the separate reactants at 25 °C, in kJ/mol", "methods_and_checks": ["Each cluster is a free molecule, whose name gives the bond that breaks after a dash, or as atoms 1 and 2 of its SMILES, and one step's rate isn't a film's etch rate. The functionals' values are def2-TZVPD single points by PySCF 2.15.1, in SMD water unless another continuum is named, on B3LYP-D4's structures, which a learned potential proposed, and with B3LYP-D4's vibrations. Any CCSD(T) is Psi4 1.11's DLPNO, with MP2's correction to the basis limit and ωB97M-V's solvation. The separate reactants are the cluster alone, and the etchant with its waters, each at 1 mol/L but for water, which is pure. Every method's barrier is along the path whose top is the lowest found by ωB97M-V, though it may start from a minimum beside that path, and every method's highest free energy is on that same path, which needn't be the lowest by the other methods. These calculations missed their check against measurements. ωB97M-V's barriers are 13 kJ/mol (17%) off on average for molecules in water, and order 49 of 53 clearly different pairs rightly, but its differences are about as far off as the measured ones are large. Against films' etch rates it's 27 kJ/mol (30%) off for Si, Ge and their compounds, and 44 (54%) too low for metals' oxides. It orders only 24 of 35 clear pairs of films rightly, and wrongly makes nitride faster than silica in dilute HF, and Ge slower than Si in H₂O₂.", "In our oxidations by peroxides, ωB97M-V is on average 14 kJ/mol (about 12% of the barrier) above CCSD(T) at 100 highest saddles whose O–O is over 1.7 Å, by up to 49, but on average level with it at 292 shorter ones. So a barrier with a long O–O is probably too high, and its choice between two mechanisms with unlike O–O lengths is unreliable.", "The products' complex is the lowest oxidised form that was found, which may lie further steps beyond the last saddle.", "The etchant's parts start together, and the cost of bringing them together from a dilute bath is left out."], "members": [{"member": "GeH₂(GeH₃)–GeH₃", "ωB97M-V": 184.3, "PBE0-D3(BJ)": 170.2, "LC-ωPBE-D3(BJ)": 211.4, "ωB97M-V in C-PCM": 171.6}, {"member": "GeH(GeH₃)(OH)–GeH₃", "ωB97M-V": 165.7, "PBE0-D3(BJ)": 146.1, "r²SCAN-D4": 106.1, "LC-ωPBE-D3(BJ)": 195.4, "ωB97M-V in C-PCM": 151.4}]}]}